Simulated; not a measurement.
{"material": "I4/mmm MoSi₂(110) on Pnma BaCu₂S₂(001)", "family": "metals on semiconductors and insulators", "design": {"substrate": "BaCu2S2", "film": "MoSi2", "fit": 1}, "method": "One abrupt interface between two stoichiometric slabs in vacuum, at 0 K, with the film strained to the substrate. Indices are on the axes of each space group's standard setting. Each crystal was relaxed beforehand in r²SCAN+rVV10 in VASP. The learned potential PET-MAD ranked its faces and endings, and with D3 chose the arrangement, and but for magnetic metals and some other magnets set the film's thinning and inner displacements and each slab's far face, which DFT holds as they are. r²SCAN+rVV10 in our DFT code (PAW, 480 eV, dipole correction) relaxed up to 6 Å on each side of the interface, and the same atoms of each slab alone, for up to three pairs of endings. The values are those of the pair with the highest work of separation less the cost of its two cuts, which is the potential's less what the bare slabs gain in DFT. Band edges are those of the unstrained bulk crystals in HSE06, plus any spin–orbit shift from r²SCAN in VASP, lined up by the atoms' potentials in each slab's middle, and followed to the interface along any field there.", "check_against_measurements": {"summary": "The barriers were compared with published measurements on 249 pairs, whatever face was measured and with a pair's two barriers related by its measured gap, and were 0.45 eV off for electrons and 0.53 for holes (root mean square), with the largest misses on wide gaps. Their differences between two substrates under one metal beat predicting none, though for electrons only narrowly without the gaps of over 5 eV, but those between two metals on one substrate didn't: they were 0.44 eV off against 0.38, though 70% of those measured at 0.2 eV or more had the right sign. The works were compared with those of 62 pairs, mostly from liquid drops on ceramics or glass and then raised by 28% (the median by which the solid metals' calculated surface energies exceed their liquids' measured surface tensions), and were 0.76 J/m² too high on average, most of all on nitrides, SiC and diamond, and their differences were worse than predicting none (1.04 against 0.54 J/m²). The dipole is unchecked. Where two metals' barriers were calculated to differ by 0.65 eV or more, the measured difference was typically a third of that, so a ranking of metals is the calculation's, and may not hold in real contacts. The 25 electron barriers that were calculated at 0.6 eV or less, with 1.5 eV or more for holes, were 0.5 eV too low on average. About a fifth of the library was added after this comparison: most of its magnets, ordered alloys and semimetals, every crystal of over 24 atoms, and those with Pr, Nd or a noble gas. Eleven electron barriers with those metals, seven of them Cr's, were then 0.77 eV off, or 0.43 without Cr on BN, which was 2.2 eV too low. Three more were stopped unfinished.", "properties": {"electron barrier": {"bar": "missed, with an error in a change of substrate of 0.63 eV, against a bar of 0.40 and 1.31 for predicting no change", "least_change_taken_as_resolved": "0.65 eV"}, "hole barrier": {"bar": "missed, with an error in a change of substrate of 0.80 eV, against a bar of 0.40 and 1.71 for predicting no change", "least_change_taken_as_resolved": "0.8 eV"}}, "failed": {"a barrier's change between two metals on one substrate": "an error of 0.44 eV, against a bar of 0.40 and 0.38 for predicting no change", "work of separation": "an error in a change of 1.04 J/m², against a bar of 0.45 and 0.54 for predicting no change"}}, "known_limit": "Against measurements of liquid metals on crystals with a gap, this method's works of separation did worse than predicting no change. They are those of ideal, clean faces, and can be many times the measured ones, above all on diamond, SiC and nitrides.", "warnings": ["Nothing tests how far the two crystals would react in time, or whether this interface could be grown. Other faces, endings or oxygen contents can give very different values."], "caution": "Some of these results are doubtful; see the notes after them.", "substrate": {"formula": "BaCu2S2", "space_group": "Pnma", "lattice_lengths_A": [9.189, 4.003, 10.32], "face": "(001)", "cells_in_the_ending": 1, "outer_planes_before_relaxing": "Cu, CuS at 0.7 Å, CuS at 1.6 Å, Cu at 2.3 Å", "on_the_relaxed_bare_face": "each element's outermost atom lies at a depth of 0.0 Å for Cu, 0.0 Å for S and 2.7 Å for Ba", "hse06_gap_eV": 2.03, "r2scan_rvv10_gap_without_spin_orbit_coupling_eV": 1.29, "spin_orbit_coupling_included": true, "bare_ionisation_energy_eV": 5.51, "bare_electron_affinity_eV": 3.48}, "film": {"formula": "MoSi2", "space_group": "I4/mmm", "lattice_lengths_A": [3.198, 3.198, 7.817], "face": "(110)", "cells_in_the_ending": 1, "outer_planes_before_relaxing": "MoSi₂, MoSi₂ at 2.3 Å", "on_the_relaxed_bare_face": "each element's outermost atom lies at a depth of 0.0 Å for Si and 0.1 Å for Mo", "note": "The lattice lengths are the unstrained crystal's, and the bare levels the strained film's.", "bare_work_function_eV": 4.19}, "fit": "4 cells of MoSi₂(110) on 2 of BaCu₂S₂(001), with [3-3-1] along [010], in 73.6 Å² and 172 atoms; the film is strained by +2.3% and +1.7% in the plane and −0.5% along its normal", "values": {"electron_barrier_eV": 1.4, "hole_barrier_eV": 0.63, "work_of_separation_J_per_m2": 2.12, "shortest_distance_across_A": 2.22, "interface_dipole_eV": -0.69}, "standard_errors": {"electron_barrier_eV": 0.2, "hole_barrier_eV": 0.2, "interface_dipole_eV": 0.2}, "definitions": {"electron_barrier_eV": "The substrate's conduction edge less the Fermi level.", "hole_barrier_eV": "The Fermi level less the substrate's valence edge.", "work_of_separation_J_per_m2": "The energy to part the interface into two relaxed slabs, with the film still strained.", "shortest_distance_across_A": "The shortest distance between an atom of the substrate and one of the film.", "interface_dipole_eV": "How far joining raises the film's levels against the substrate's, from where a common vacuum level puts them.", "standard_errors": "Rough allowances for tied endings, a field in a slab, charge in r²SCAN's bands or a semimetal's gap on the k-mesh. They aren't statistical, and leave out the method's own error."}, "search": ["the learned potential PET-MAD, with D3's dispersion, relaxed 30 placings of 3 pairs of endings, and has a work of separation of 2.39 J/m² for this one", "BaCu₂S₂ ends, before relaxing and in one cell of its face, in Cu, CuS at 0.7 Å, CuS at 1.6 Å, Cu at 2.3 Å", "MoSi₂ ends, before relaxing and in one cell of its face, in MoSi₂, MoSi₂ at 2.3 Å"], "other_endings": ["in the same DFT with BaCu₂S₂ ending in BaS, Cu at 0.7 Å, CuS at 1.4 Å, CuS at 2.3 Å, which ranks 0.68 J/m² behind: electron barrier 1.52 eV, hole barrier 0.51 eV, dipole +1.36 eV and work of separation 1.42 J/m², with a bare ionisation energy of 3.34 eV for BaCu₂S₂ and Si–Cu nearest across (its joined cell's furthest atom, of Cu, moved 2.07 Å; less sure, for charge in r²SCAN's own bands, a rearranged joined cell and a rearranged bare slab)", "in the same DFT with BaCu₂S₂ ending in BaS, BaS at 1.7 Å, Cu at 2.3 Å, CuS at 3.0 Å, which ranks 1.24 J/m² behind: electron barrier 1.35 eV, hole barrier 0.68 eV, dipole +1.74 eV and work of separation 0.89 J/m², with a bare ionisation energy of 3.13 eV for BaCu₂S₂ and Mo–S nearest across (its joined cell's furthest atom, of Ba, moved 0.30 Å; less sure, for charge in r²SCAN's own bands)"], "bonding": "shortest distance across 2.22 Å (Si–S, the film's atom first); contacts within 1.17 times their covalent radii and 0.7 Å of both atoms' shortest: Si–S 1.4 per nm² at 2.22 Å, Si–Cu 16.3 per nm² at 2.31–2.56 Å, Mo–S 4.1 per nm² at 2.54–2.83 Å, Mo–Cu 10.9 per nm² at 2.60–2.87 Å", "structure": {"cell_A": [[8.006, 0.0, 0.0], [0.0, 9.189, 0.0], [0.0, 0.0, 51.2]], "symbols": "S Ba Ba S Cu Cu S S Cu Cu S Ba Ba S Cu Cu S S Cu Cu S Ba Ba S Cu Cu S S Cu Cu S Ba Ba S Cu Cu S S Cu Cu S Ba Ba S Cu Cu S S Cu Cu S Ba Ba S Cu Cu S S Cu Cu S Ba Ba S Cu Cu S S Cu Cu S Ba Ba S Cu Cu S S Cu Cu S Ba Ba S Cu Cu S S Cu Cu S Ba Ba S Cu Cu S S Cu Cu Mo Si Si Mo Si Si Mo Si Si Mo Si Si Mo Si Si Mo Si Si Mo Si Si Mo Si Si Mo Si Si Mo Si Si Mo Si Si Mo Si Si Mo Si Si Mo Si Si Mo Si Si Mo Si Si Mo Si Si Mo Si Si Mo Si Si Mo Si Si Mo Si Si Mo Si Si Mo Si Si Mo Si Si", "substrate_atoms": 100, "positions_from_the_learned_potential_A": [[3.0, 9.13, 6.75], [1.0, 2.21, 6.87], [1.0, 7.1, 8.1], [3.01, 4.5, 8.25], [3.0, 0.51, 8.97], [1.0, 3.9, 9.57], [1.0, 1.52, 9.7], [3.0, 7.75, 10.43], [3.0, 5.36, 10.46], [1.0, 8.62, 11.23], [1.0, 4.8, 11.77], [3.0, 2.25, 11.89], [3.0, 6.8, 13.37], [1.0, 0.18, 13.47], [1.0, 4.08, 14.03], [3.0, 0.75, 14.74], [3.0, 3.15, 14.78], [1.0, 6.04, 15.61], [1.0, 8.44, 15.65], [3.0, 5.11, 16.36], [3.0, 9.01, 16.92], [1.0, 2.39, 17.02], [1.0, 6.98, 18.53], [3.0, 4.42, 18.63], [3.0, 0.51, 19.19], [1.0, 3.84, 19.9], [1.0, 1.44, 19.94], [3.0, 7.74, 20.77], [3.0, 5.35, 20.81], [1.0, 8.68, 21.52], [1.0, 4.77, 22.08], [3.0, 2.21, 22.18], [3.0, 6.8, 23.69], [1.0, 0.18, 23.79], [1.0, 4.08, 24.35], [3.0, 0.75, 25.06], [3.0, 3.15, 25.1], [1.0, 6.04, 25.93], [1.0, 8.44, 25.97], [3.02, 5.13, 26.73], [3.04, 9.0, 27.21], [0.97, 2.51, 27.36], [1.05, 6.98, 28.87], [2.98, 4.29, 29.05], [3.0, 0.62, 29.3], [0.24, 2.43, 31.4], [0.71, 0.88, 29.85], [3.21, 6.84, 31.06], [1.72, 4.42, 31.05], [2.06, 0.71, 31.56], [7.0, 9.13, 6.75], [5.0, 2.21, 6.87], [5.0, 7.1, 8.1], [7.01, 4.5, 8.25], [7.01, 0.51, 8.97], [5.0, 3.9, 9.57], [5.01, 1.52, 9.7], [7.01, 7.75, 10.43], [7.0, 5.36, 10.46], [5.01, 8.62, 11.23], [5.01, 4.8, 11.77], [7.01, 2.25, 11.89], [7.01, 6.8, 13.37], [5.0, 0.18, 13.47], [5.0, 4.08, 14.03], [7.01, 0.75, 14.74], [7.01, 3.15, 14.78], [5.0, 6.04, 15.61], [5.0, 8.44, 15.65], [7.01, 5.11, 16.36], [7.01, 9.01, 16.92], [5.0, 2.39, 17.02], [5.0, 6.98, 18.53], [7.01, 4.42, 18.63], [7.01, 0.51, 19.19], [5.0, 3.84, 19.9], [5.0, 1.44, 19.94], [7.01, 7.74, 20.77], [7.01, 5.35, 20.81], [5.0, 8.68, 21.52], [5.0, 4.77, 22.08], [7.01, 2.21, 22.18], [7.01, 6.8, 23.69], [5.0, 0.18, 23.79], [5.0, 4.08, 24.35], [7.01, 0.75, 25.06], [7.01, 3.15, 25.1], [5.0, 6.04, 25.93], [5.0, 8.44, 25.97], [7.0, 5.15, 26.62], [6.98, 9.03, 27.14], [5.06, 2.44, 27.46], [5.17, 6.95, 28.83], [6.98, 4.47, 28.85], [6.57, 0.49, 31.31], [4.22, 3.79, 31.13], [4.68, 1.52, 30.5], [7.22, 7.47, 31.3], [7.01, 4.51, 31.07], [4.2, 8.75, 31.55], [2.21, 0.77, 44.37], [3.56, 7.64, 44.45], [0.86, 3.09, 44.45], [0.21, 8.81, 42.2], [1.55, 1.9, 42.24], [2.86, 8.83, 42.24], [2.21, 0.77, 39.99], [3.56, 7.64, 39.99], [0.86, 3.09, 40.0], [0.2, 8.81, 37.76], [1.55, 1.91, 37.79], [2.86, 8.83, 37.78], [2.21, 0.79, 35.57], [3.57, 7.63, 35.56], [0.85, 3.12, 35.55], [0.22, 8.81, 33.37], [1.56, 1.97, 33.43], [2.77, 8.76, 33.47], [2.21, 5.37, 44.37], [3.56, 3.05, 44.45], [0.86, 7.68, 44.45], [0.21, 4.22, 42.2], [1.55, 6.5, 42.24], [2.86, 4.23, 42.24], [2.21, 5.36, 39.99], [3.56, 3.05, 39.99], [0.86, 7.68, 40.0], [0.2, 4.22, 37.76], [1.56, 6.49, 37.77], [2.87, 4.24, 37.76], [2.23, 5.36, 35.54], [3.56, 3.06, 35.48], [0.85, 7.69, 35.53], [0.26, 4.25, 33.36], [1.52, 6.49, 33.35], [2.86, 4.21, 33.22], [6.22, 3.07, 44.37], [7.56, 0.75, 44.45], [4.87, 5.39, 44.45], [4.21, 1.92, 42.2], [5.55, 4.2, 42.24], [6.87, 1.94, 42.24], [6.21, 3.07, 39.99], [7.56, 0.75, 39.99], [4.86, 5.38, 40.0], [4.22, 1.92, 37.76], [5.56, 4.2, 37.76], [6.86, 1.95, 37.75], [6.2, 3.08, 35.47], [7.55, 0.75, 35.51], [4.87, 5.36, 35.48], [4.19, 1.88, 33.29], [5.57, 4.21, 33.09], [6.88, 1.94, 33.29], [6.22, 7.66, 44.37], [7.56, 5.35, 44.45], [4.87, 0.79, 44.45], [4.21, 6.51, 42.2], [5.55, 8.8, 42.24], [6.87, 6.53, 42.24], [6.21, 7.66, 39.99], [7.56, 5.35, 39.99], [4.86, 0.79, 40.0], [4.21, 6.51, 37.76], [5.56, 8.79, 37.77], [6.86, 6.53, 37.77], [6.21, 7.64, 35.53], [7.56, 5.36, 35.53], [4.84, 0.83, 35.54], [4.15, 6.54, 33.36], [5.55, 8.84, 33.47], [6.82, 6.44, 33.24]], "relaxed_positions_A": [[3.0, 9.13, 6.75], [1.0, 2.21, 6.87], [1.0, 7.1, 8.1], [3.01, 4.5, 8.25], [3.0, 0.51, 8.97], [1.0, 3.9, 9.57], [1.0, 1.52, 9.7], [3.0, 7.75, 10.43], [3.0, 5.36, 10.46], [1.0, 8.62, 11.23], [1.0, 4.8, 11.77], [3.0, 2.25, 11.89], [3.0, 6.8, 13.37], [1.0, 0.18, 13.47], [1.0, 4.08, 14.03], [3.0, 0.75, 14.74], [3.0, 3.15, 14.78], [1.0, 6.04, 15.61], [1.0, 8.44, 15.65], [3.0, 5.11, 16.36], [3.0, 9.01, 16.92], [1.0, 2.39, 17.02], [1.0, 6.98, 18.53], [3.0, 4.42, 18.63], [3.0, 0.51, 19.19], [1.0, 3.84, 19.9], [1.0, 1.44, 19.94], [3.0, 7.74, 20.77], [3.0, 5.35, 20.81], [1.0, 8.68, 21.52], [1.0, 4.77, 22.08], [3.0, 2.21, 22.18], [3.0, 6.8, 23.69], [1.0, 0.18, 23.79], [1.0, 4.08, 24.35], [3.0, 0.75, 25.06], [3.0, 3.15, 25.1], [1.0, 6.04, 25.93], [1.0, 8.44, 25.97], [3.02, 5.1, 26.67], [3.03, 8.98, 27.22], [0.99, 2.5, 27.35], [1.05, 6.97, 28.84], [3.01, 4.31, 29.11], [3.01, 0.6, 29.32], [0.21, 2.32, 31.45], [0.69, 0.88, 29.82], [3.14, 6.94, 31.07], [1.67, 4.32, 31.02], [2.02, 0.59, 31.53], [7.0, 9.13, 6.75], [5.0, 2.21, 6.87], [5.0, 7.1, 8.1], [7.01, 4.5, 8.25], [7.01, 0.51, 8.97], [5.0, 3.9, 9.57], [5.01, 1.52, 9.7], [7.01, 7.75, 10.43], [7.0, 5.36, 10.46], [5.01, 8.62, 11.23], [5.01, 4.8, 11.77], [7.01, 2.25, 11.89], [7.01, 6.8, 13.37], [5.0, 0.18, 13.47], [5.0, 4.08, 14.03], [7.01, 0.75, 14.74], [7.01, 3.15, 14.78], [5.0, 6.04, 15.61], [5.0, 8.44, 15.65], [7.01, 5.11, 16.36], [7.01, 9.01, 16.92], [5.0, 2.39, 17.02], [5.0, 6.98, 18.53], [7.01, 4.42, 18.63], [7.01, 0.51, 19.19], [5.0, 3.84, 19.9], [5.0, 1.44, 19.94], [7.01, 7.74, 20.77], [7.01, 5.35, 20.81], [5.0, 8.68, 21.52], [5.0, 4.77, 22.08], [7.01, 2.21, 22.18], [7.01, 6.8, 23.69], [5.0, 0.18, 23.79], [5.0, 4.08, 24.35], [7.01, 0.75, 25.06], [7.01, 3.15, 25.1], [5.0, 6.04, 25.93], [5.0, 8.44, 25.97], [7.0, 5.11, 26.6], [6.98, 9.0, 27.15], [5.06, 2.41, 27.46], [5.16, 6.91, 28.86], [7.01, 4.46, 28.83], [6.56, 0.43, 31.28], [4.2, 3.81, 31.17], [4.69, 1.51, 30.53], [7.35, 7.49, 31.34], [7.04, 4.44, 31.04], [4.21, 8.77, 31.6], [2.2, 0.77, 44.4], [3.55, 7.64, 44.49], [0.85, 3.09, 44.49], [0.2, 8.81, 42.24], [1.54, 1.91, 42.28], [2.86, 8.83, 42.28], [2.2, 0.77, 40.03], [3.55, 7.64, 40.03], [0.85, 3.09, 40.03], [0.2, 8.81, 37.78], [1.54, 1.91, 37.8], [2.86, 8.82, 37.8], [2.21, 0.79, 35.58], [3.55, 7.62, 35.56], [0.85, 3.1, 35.54], [0.2, 8.83, 33.36], [1.59, 1.95, 33.39], [2.73, 8.74, 33.47], [2.2, 5.37, 44.4], [3.55, 3.05, 44.49], [0.85, 7.68, 44.49], [0.2, 4.22, 42.24], [1.54, 6.5, 42.28], [2.86, 4.23, 42.28], [2.2, 5.36, 40.03], [3.55, 3.05, 40.03], [0.85, 7.68, 40.03], [0.19, 4.21, 37.78], [1.54, 6.49, 37.79], [2.86, 4.23, 37.78], [2.2, 5.36, 35.56], [3.54, 3.07, 35.5], [0.83, 7.67, 35.55], [0.24, 4.24, 33.34], [1.52, 6.47, 33.33], [2.82, 4.23, 33.22], [6.21, 3.07, 44.4], [7.55, 0.75, 44.49], [4.86, 5.39, 44.49], [4.2, 1.92, 42.24], [5.54, 4.2, 42.28], [6.86, 1.94, 42.28], [6.2, 3.07, 40.03], [7.55, 0.75, 40.03], [4.85, 5.38, 40.03], [4.21, 1.92, 37.78], [5.54, 4.2, 37.78], [6.86, 1.94, 37.78], [6.19, 3.08, 35.49], [7.55, 0.76, 35.52], [4.86, 5.36, 35.5], [4.18, 1.89, 33.29], [5.58, 4.2, 33.12], [6.83, 1.92, 33.3], [6.21, 7.66, 44.4], [7.55, 5.35, 44.49], [4.86, 0.79, 44.49], [4.2, 6.51, 42.24], [5.54, 8.8, 42.28], [6.86, 6.53, 42.28], [6.2, 7.66, 40.03], [7.55, 5.35, 40.03], [4.85, 0.79, 40.03], [4.2, 6.51, 37.79], [5.55, 8.79, 37.78], [6.86, 6.52, 37.8], [6.19, 7.65, 35.55], [7.56, 5.36, 35.53], [4.84, 0.82, 35.54], [4.15, 6.52, 33.36], [5.56, 8.83, 33.47], [6.75, 6.41, 33.19]], "largest_force_eV_per_A": 0.041}, "notes_on_the_results": {"warnings": ["Alone, the slab of BaCu₂S₂ has states deep in its gap, as a face that isn't fully reconstructed does. Its bare levels, the dipole and the work may therefore be far from a real surface's, and so may the line-up where the crystals hardly bond.", "The Fermi level has reached r²SCAN's own valence band, whose carriers hold it back, so the barriers are less sure. The edges are read just behind the relaxed atoms.", "The joined cell has rearranged, moving an atom of Cu in BaCu₂S₂ by 2.1 Å, and another search could end elsewhere.", "The crystals have begun to react or mix, and the values include that. These atoms have lost at least half of their shortest bonds to their own crystal, and are bonded to the other: 1 S of BaCu₂S₂ (from Cu to Mo) and 1 S of BaCu₂S₂ (from Cu to Si)."]}, "run_times": ["structure search with the learned potential PET-MAD and D3 (172 atoms): 444 s on 16 vCPUs (AMD EPYC).", "r²SCAN+rVV10 potentials and edges of a bulk crystal in our DFT code (20 atoms): 8 s on 16 vCPUs (AMD EPYC).", "HSE06 band edges of a bulk crystal in our DFT code (20 atoms): 9 s on 60 vCPUs (AMD EPYC).", "r²SCAN+rVV10 relaxation of a slab in our DFT code, 7 runs (72 to 172 atoms): 40 to 545 s each on 16 vCPUs (AMD EPYC, Intel Xeon).", "r²SCAN+rVV10 single point of a slab in our DFT code, 7 runs (72 to 172 atoms): 101 to 974 s each on 16 vCPUs (AMD EPYC, Intel Xeon)."]}